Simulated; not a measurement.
{"material": "amorphous Ge₃₀Si₁₀Sb₉Se₅₁", "family": "chalcogenide glasses", "design": {"Ge": 30, "As": 0, "Sb": 9, "Si": 10, "Ga": 0, "chalcogens": {"Se": 100}}, "nominal_atomic_percent": {"Ge": 30, "Si": 10, "Sb": 9, "Se": 51.0}, "method": "One small cell of this glass, which a learned potential quenched from the melt. r²SCAN-D3 in the DFT code relaxed the atoms without spin, in a cell whose volume the potential had set, and HSE06 was run on the result. A gap lies between a cell's highest filled and lowest empty levels at Γ. The gap without tail states leaves about four orbitals per hundred atoms out of each band. The formation energy is from the elements' crystals, with no correction. The quench is many orders of magnitude faster than any real melt's, and the glass has no hydrogen or pores, so a deposited film may be denser or lighter. This composition may crystallise or unmix when it is really melted. In tests r²SCAN-D3 lowered the potential's resting cells by 20 to 75 meV/atom, so the potential's structures are approximate.", "check_against_measurements": "None of these values has been checked against measurements.", "atoms_in_the_cell": {"Ge": 24, "Sb": 8, "Se": 41, "Si": 8}, "shows_crystalline_order": false, "formation_energy_ev_per_atom": -0.168, "r2scan_gap_ev": 0.75, "r2scan_gap_without_tail_states_ev": 1.54, "hse06_gap_ev": 1.073, "hse06_gap_without_tail_states_ev": 1.918, "relaxation": {"converged": true, "steps": 27, "energy_change_ev": -2.644, "largest_force_left_ev_per_angstrom": 0.034}, "structure_from_the_learned_potential": {"cubic_cell_side_angstrom": 13.268, "positions_angstrom": {"Ge": [[6.845, 10.297, 3.244], [4.835, 8.822, 10.132], [12.642, 10.281, 11.592], [2.09, 11.012, 11.868], [10.713, 0.401, 10.625], [1.64, 3.693, 7.094], [10.726, 12.741, 6.74], [2.772, 1.746, 5.892], [8.626, 6.776, 6.4], [2.866, 1.301, 3.45], [0.636, 7.679, 8.618], [11.297, 2.917, 11.175], [2.465, 6.149, 1.083], [5.43, 12.685, 1.206], [9.066, 9.954, 11.715], [1.99, 12.609, 2.163], [13.103, 5.428, 7.596], [4.047, 13.105, 9.284], [13.265, 12.351, 5.07], [2.489, 3.659, 0.959], [12.993, 1.924, 7.691], [3.578, 5.486, 10.156], [3.215, 12.783, 0.044], [2.896, 7.691, 3.928]], "Sb": [[8.084, 2.675, 3.778], [3.347, 7.439, 8.278], [4.562, 10.838, 4.562], [12.458, 12.766, 8.873], [8.266, 0.348, 9.574], [3.013, 1.933, 12.199], [1.779, 7.02, 11.896], [12.389, 1.43, 0.905]], "Se": [[11.569, 9.013, 3.533], [6.716, 4.872, 0.74], [12.655, 8.905, 0.356], [7.863, 8.151, 3.579], [9.142, 5.973, 8.682], [4.291, 3.147, 2.558], [2.224, 3.608, 9.433], [12.069, 1.309, 5.452], [9.986, 9.194, 6.68], [6.926, 4.785, 4.978], [8.771, 11.584, 3.975], [9.054, 3.853, 11.566], [3.42, 5.178, 5.944], [6.607, 10.634, 0.91], [6.509, 7.285, 10.994], [11.769, 5.95, 5.644], [0.601, 1.005, 12.004], [2.434, 11.198, 9.528], [2.01, 12.832, 6.513], [0.821, 2.767, 2.474], [3.687, 9.131, 12.277], [10.931, 8.522, 10.574], [0.923, 6.779, 2.756], [5.429, 11.756, 7.667], [5.109, 1.856, 6.509], [6.834, 1.161, 0.276], [10.72, 11.866, 12.327], [5.923, 4.37, 8.805], [4.414, 7.036, 2.126], [5.647, 12.36, 11.146], [9.568, 6.968, 0.469], [12.717, 5.464, 12.145], [8.463, 10.848, 9.35], [8.857, 0.964, 7.154], [0.489, 9.061, 6.522], [11.535, 3.656, 8.601], [5.297, 13.176, 3.623], [6.463, 7.853, 7.255], [9.978, 3.728, 2.226], [2.704, 10.364, 2.805], [12.895, 12.375, 2.037]], "Si": [[5.364, 4.113, 6.536], [6.962, 6.452, 8.937], [11.841, 8.23, 5.662], [8.989, 4.725, 0.414], [9.521, 9.494, 4.403], [6.466, 2.847, 1.736], [6.133, 10.796, 9.568], [11.452, 7.314, 12.495]]}}, "structure_relaxed_by_dft": {"cubic_cell_side_angstrom": 13.268, "positions_angstrom": {"Ge": [[6.771, 10.286, 3.188], [4.519, 9.137, 9.985], [12.597, 9.758, 11.049], [1.883, 11.116, 11.777], [11.052, 12.967, 10.909], [1.404, 3.39, 7.214], [10.202, 12.891, 7.029], [2.66, 1.804, 5.722], [8.711, 6.734, 6.132], [2.526, 1.591, 3.283], [0.644, 7.663, 8.798], [11.528, 3.45, 11.178], [2.673, 6.325, 1.201], [5.263, 12.658, 1.184], [8.9, 9.449, 11.896], [1.847, 12.75, 2.127], [13.199, 5.433, 7.588], [3.784, 13.134, 8.922], [12.895, 12.413, 5.119], [2.565, 3.8, 0.908], [12.906, 1.696, 7.881], [3.779, 5.572, 9.866], [3.073, 12.885, 13.237], [3.239, 7.546, 4.168]], "Sb": [[7.822, 2.524, 4.007], [3.317, 7.555, 8.139], [4.391, 10.884, 4.509], [12.413, 12.437, 8.692], [8.482, 0.273, 10.524], [3.331, 2.053, 12.184], [2.148, 7.266, 11.998], [12.298, 1.334, 12.607]], "Se": [[11.632, 9.157, 3.651], [6.927, 4.897, 0.908], [13.196, 8.491, 13.211], [8.006, 8.233, 3.438], [9.074, 5.818, 8.401], [4.228, 3.385, 2.716], [2.263, 3.737, 9.407], [11.695, 1.384, 5.759], [9.968, 9.164, 6.689], [6.886, 4.856, 4.937], [8.551, 11.64, 4.192], [9.237, 3.841, 11.813], [3.245, 5.282, 5.832], [6.658, 10.771, 0.83], [6.524, 7.488, 10.728], [11.823, 5.945, 5.645], [1.102, 1.076, 11.118], [2.523, 11.006, 9.426], [2.001, 12.798, 6.091], [0.813, 3.021, 2.314], [3.734, 9.31, 12.385], [10.58, 7.826, 10.704], [1.207, 6.775, 2.986], [5.627, 11.969, 7.575], [5.002, 1.991, 6.296], [6.506, 1.318, 0.297], [10.944, 11.092, 12.472], [5.801, 4.538, 8.669], [4.669, 7.053, 2.217], [5.311, 12.742, 10.981], [10.291, 6.532, 1.084], [12.973, 5.191, 11.961], [8.315, 10.857, 9.778], [8.861, 1.338, 8.291], [0.496, 9.009, 6.684], [11.558, 3.652, 8.718], [5.247, 13.185, 3.56], [6.517, 7.81, 6.876], [9.881, 3.25, 2.534], [2.622, 10.523, 2.652], [12.838, 12.857, 2.633]], "Si": [[5.188, 4.275, 6.39], [7.012, 6.603, 8.713], [11.892, 8.243, 5.743], [9.175, 4.523, 0.746], [9.527, 9.62, 4.444], [6.363, 2.897, 1.892], [5.961, 11.057, 9.601], [11.6, 6.918, 12.525]]}}, "run_times": ["a learned potential's quench at 0.5 K/ps in LAMMPS, 4 melts to a run, 4 runs (400 atoms): 6,892 to 6,969 s each on 4 vCPUs (AMD EPYC).", "a learned potential's quench of 6 small cells in LAMMPS (81 atoms): 243 s on 4 vCPUs (AMD EPYC).", "r²SCAN-D3 relaxation, 6 runs (78 to 81 atoms): 151 to 365 s each on 16 vCPUs (AMD EPYC, Intel Xeon).", "r²SCAN-D3 single point, 6 runs (78 to 81 atoms): 13 to 43 s each on 16 vCPUs (AMD EPYC, Intel Xeon).", "HSE06 single point, 6 runs (78 to 81 atoms): 38 to 47 s each on 16 vCPUs (AMD EPYC, Intel Xeon)."]}